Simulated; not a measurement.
{"formula": "SrPdAl9", "space_group": "P6_3/mmc", "property": "Bader charges", "method": {"name": "r²SCAN, with Bader's analysis of the density", "program": "our DFT code", "known_error": "In our tests on over 100 crystals, our DFT code's and VASP's mean charges of an element differed by 0.01 e in the median, and by about 0.3 e at most, in perchlorates, where our DFT code's match a calculation with all the electrons."}, "notes": ["Sites are numbered by element in the order of the structure's list, and are given only where an element's atoms differ by 0.05 e or more.", "A Bader charge is not an oxidation state: in a salt it's usually smaller, and in an alloy it also counts how the atoms share the space.", "Our own script averages the atoms' charges, and gives any maximum of the density on a bond between two like atoms of a non-metal or metalloid to those atoms.", "Electrons between the atoms, as in an electride, count as an atom's unless the density has a maximum there."], "structure": {"cell": {"a": 7.617, "c": 8.204}, "sites": [["Sr", "2b", 0, 0, 0.25], ["Pd", "2c", "1/3", "2/3", 0.25], ["Al", "6h", 0.528, 0.056, 0.25], ["Al", "12k", 0.2085, 0.417, 0.0085]], "relaxed_in": "r²SCAN", "starting_structure": "a guess, made by putting other elements into a known structure and scaling its cell"}, "values": {"mean_charges_e": {"Sr": 1.33, "Pd": -4.07, "Al": 0.3}, "charges_of_unlike_sites_e": {"Al1": 0.4, "Al2": 0.26}, "mean_basin_volumes_Å3": {"Sr": 19.7, "Pd": 34.0, "Al": 16.9}}, "ground_state": {"method": "r²SCAN", "program": "our DFT code", "energy_above_hull_meV_per_atom": 15, "magnetic_order": "none"}, "run_times": {"this_property": ["Our DFT code, r²SCAN single point with Bader charges (22 atoms, 294 k-points): 20 s on 16 vCPUs (AMD EPYC)."]}}